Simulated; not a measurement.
{"property": "segregation of a dopant, solute or vacancy to a planar fault", "host": "GaN", "host_structure": "wurtzite", "fault": "extrinsic stacking fault on (0 0 0 1)", "guest": "Fe on a site of Ga, neutral", "series": ["Guests on sites of Ga at the extrinsic stacking fault on (0 0 0 1) in wurtzite GaN"], "definition": "A segregation energy is that of the cell with the guest at a site, less that with it at the reference, 13.9 Å from the fault's middle. A negative one means that the fault binds the guest. The record is for this charge alone, which needn't be the stable one.", "method": "r²SCAN, with plane waves and PAW, in a fixed periodic cell of 264 sites, in which the faults lie 29 Å apart and the guest 11.0 Å from its images. The learned potential PET-MAD, which knows no charge, relaxed 24 starts, with the guest or its neighbours pushed off each site. r²SCAN relaxed every atom, from each ideal site, shaken and without symmetry. The plane waves faded out smoothly about a cutoff of 510 eV, with Gaussian smearing of 0.01 eV, and energies are taken to zero width. The k-mesh was 2×2×1, shifted off Γ. The DFT code's search for lower electronic states ran on each final structure, and included magnetic ones. HSE06 and PBEsol repeated the main sites as single points on r²SCAN's structures, at 480 and 480 eV. The structures were scaled by 1.000 for PBEsol, which brings the pure host to that functional's own volume. There is no spin–orbit coupling, and no vibration or temperature. Neighbours are listed out to 2.37 Å, or to 1.22 times the nearest one's distance if that is more.", "known_errors": "No segregation energy has been checked against a measurement. Wider or longer cells moved ten guests' energies by 0.003 eV (3%) on average, and at most by 0.019. A search with about three times the starts, and harder shakes, changed one of 32 cases drawn at random by over 0.01 eV: an interstitial H, by 0.08. None of those guests had a lone pair.", "segregation_energy_on_the_site_nearest_the_fault's_middle_eV": {"r2SCAN": -0.003, "HSE06": 0.004, "PBEsol": -0.015}, "agreement": "A method is within 0.01 of zero, so the sign is unsure. They span 0.019, or 259% of their mean size.", "lowest_site_near_the_fault": {"height_ang": 1.62, "segregation_energy_eV": {"r2SCAN": -0.007, "HSE06": 0.0, "PBEsol": -0.019}}, "sites": [{"height_ang": -0.98, "segregation_energy_eV": {"r2SCAN": -0.003, "HSE06": 0.004, "PBEsol": -0.015}, "r2SCAN": {"without_the_guest": {"stacking": "cubic", "neighbours_ang": "3 N at 1.947, 1 N at 1.953", "bader_charge_e": 1.66}, "neighbours_ang": "3 N at 1.963, 1 N at 1.970", "move_off_the_site_ang": 0.0, "bader_charge_e": 1.52, "moment_muB": 3.89, "gap_on_a_mesh_that_misses_the_band_edges_eV": 2.08}}, {"height_ang": 1.62, "segregation_energy_eV": {"r2SCAN": -0.007, "HSE06": 0.0, "PBEsol": -0.019}, "r2SCAN": {"without_the_guest": {"stacking": "cubic", "neighbours_ang": "3 N at 1.947, 1 N at 1.953", "bader_charge_e": 1.66}, "neighbours_ang": "3 N at 1.963, 1 N at 1.970", "move_off_the_site_ang": 0.0, "bader_charge_e": 1.52, "moment_muB": 3.89, "gap_on_a_mesh_that_misses_the_band_edges_eV": 2.07}}, {"height_ang": -3.57, "segregation_energy_eV": {"r2SCAN": 0.005}, "r2SCAN": {"without_the_guest": {"stacking": "cubic", "neighbours_ang": "3 N at 1.946, 1 N at 1.954", "bader_charge_e": 1.66}, "neighbours_ang": "3 N at 1.965, 1 N at 1.971", "move_off_the_site_ang": 0.0, "bader_charge_e": 1.54, "moment_muB": 3.91, "gap_on_a_mesh_that_misses_the_band_edges_eV": 2.1}}, {"height_ang": 4.21, "segregation_energy_eV": {"r2SCAN": -0.007, "HSE06": 0.0, "PBEsol": -0.019}, "r2SCAN": {"without_the_guest": {"stacking": "hexagonal", "neighbours_ang": "4 N at 1.949", "bader_charge_e": 1.66}, "neighbours_ang": "4 N at 1.964", "move_off_the_site_ang": 0.0, "bader_charge_e": 1.53, "moment_muB": 3.9, "gap_on_a_mesh_that_misses_the_band_edges_eV": 2.08}}, {"height_ang": 11.99, "segregation_energy_eV": {"r2SCAN": 0.0}, "r2SCAN": {"without_the_guest": {"stacking": "hexagonal", "neighbours_ang": "4 N at 1.948", "bader_charge_e": 1.67}, "neighbours_ang": "4 N at 1.966", "move_off_the_site_ang": 0.0, "bader_charge_e": 1.54, "moment_muB": 3.91, "gap_on_a_mesh_that_misses_the_band_edges_eV": 2.1}}, {"height_ang": -13.94, "role": "the reference", "stands_at_eV": 0.0, "r2SCAN": {"without_the_guest": {"stacking": "hexagonal", "neighbours_ang": "4 N at 1.948", "bader_charge_e": 1.67}, "neighbours_ang": "4 N at 1.967", "move_off_the_site_ang": 0.0, "bader_charge_e": 1.54, "moment_muB": 3.91, "gap_on_a_mesh_that_misses_the_band_edges_eV": 2.1}}], "change_in_the_fault's_energy_for_each_percent_of_those_sites_mJ_per_m2": {"about": "It's an estimate for dilute guests spread at random, with no segregation. One part sums the energies on the 4 atomic planes of Ga nearest the fault, and is uncertain by about 0.4, from the reference alone. The other is from the fault's own stress, as each per cent changes the lattice by +0.013%, taken as alike along all axes.", "r2SCAN": -0.1, "its_parts": {"from_the_sites": -0.2, "from_the_lattice": 0.1}}, "relaxation_volume_at_the_reference_from_the_cell's_pressure_r2SCAN_ang3": 0.9, "clean_fault_r2SCAN": {"energy_mJ_per_m2": 78.7, "expansion_along_the_normal_ang": 0.013, "volume_for_each_site_ang3": 11.38}, "perfect_crystal_r2SCAN": {"space_group": "P6_3mc (186)", "unstrained_cell_to_which_the_indices_refer": {"a_ang": 3.184, "b_ang": 3.184, "c_ang": 5.184, "alpha": 90.0, "beta": 90.0, "gamma": 120.0}, "bulk_modulus_at_fixed_shape_and_sites_GPa": 197, "unstrained_gap_eV": 2.37}, "structures_r2SCAN": {"about": "The atoms are those nearest the guest, in Å from it, with z along the fault's normal.", "cell_ang": [[9.551, -5.514, 0.0], [0.0, 11.029, 0.0], [0.0, 0.0, 28.526]], "at_a_height_of_-0.98_ang": ["Fe 0.000 0.000 0.000", "N -1.605 -0.927 -0.648", "N 0.000 1.853 -0.648", "N 1.605 -0.927 -0.648", "N 0.000 0.000 1.970", "Ga 1.594 0.920 2.597", "Ga 0.000 -1.841 2.597", "Ga -1.594 0.920 2.597", "Ga -1.592 -0.919 -2.600", "Ga 0.000 1.839 -2.600", "Ga 1.593 -0.919 -2.600", "Ga -3.186 0.001 0.000", "Ga -1.594 2.759 0.000", "Ga 1.594 2.759 0.000", "Ga 3.187 0.001 0.000", "Ga -1.592 -2.760 0.000", "Ga 1.592 -2.760 0.000"], "at_the_reference": ["Fe 0.000 0.000 0.000", "N 0.000 0.000 1.965", "N -1.609 -0.929 -0.645", "N 1.609 -0.929 -0.645", "N 0.000 1.858 -0.645", "Ga -1.594 -0.920 -2.594", "Ga 1.594 -0.920 -2.594", "Ga 0.000 1.841 -2.594", "Ga -1.595 -0.921 2.596", "Ga 1.595 -0.921 2.596", "Ga 0.000 1.842 2.596", "Ga 1.594 2.760 0.003", "Ga 3.187 0.001 0.003", "Ga -1.593 -2.761 0.003", "Ga 1.593 -2.761 0.003", "Ga -3.187 0.001 0.003", "Ga -1.594 2.760 0.003", "N 0.000 0.000 -3.232"]}, "run_times": ["r²SCAN relaxation of the perfect crystal, in the DFT code (4 atoms): 12 s on 8 vCPUs (AMD EPYC).", "r²SCAN relaxation of a fault, with single points of it and of the perfect crystal, in the DFT code (22 atoms): 70 s on 16 vCPUs (AMD EPYC).", "a search of a guest's sites and forms on the learned potential PET-MAD (264 atoms): 80 s on 16 vCPUs (Intel Xeon).", "r²SCAN runs of the wide cell without a guest, in the DFT code, 2 runs (264 atoms): 43 to 280 s each on 16 vCPUs (AMD EPYC, Intel Xeon).", "r²SCAN relaxation and single point of a guest at one site, in the DFT code, 6 runs (264 atoms): 1,401 to 3,922 s each on 16 vCPUs (AMD EPYC, Intel Xeon).", "HSE06 single points on r²SCAN's structures, in the DFT code (264 atoms): 230 s on one H100.", "PBEsol search for the perfect crystal's volume, in the DFT code (4 atoms): 4 s on 8 vCPUs (AMD EPYC).", "PBEsol single points on r²SCAN's structures, in the DFT code, 4 runs (264 atoms): 1,129 to 1,466 s each on 16 vCPUs (Intel Xeon 6975P-C)."]}